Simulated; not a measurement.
{"formula": "Ba3Al(BO3)3", "space_group": "R-3", "property": "effective masses", "method": {"name": "r²SCAN without spin–orbit coupling or phonons, as the bare bands' conductivity masses, averaged over each edge's carriers at 300 K", "program": "The DFT code and BoltzTraP2 26.3.1", "known_error": "We have no test on bands as narrow as its holes', whose masses depend strongly on the functional, and whose real carriers often hop as small polarons, while in our tests the electrons' masses of 12 semiconductors were 8% off HSE06's."}, "notes": ["A carrier's mass is the harmonic mean over directions.", "The distance to the next band is the least at one k-point, among the states within 0.1 eV of the edge.", "A density-of-states mass gives the effective density of states at 300 K, and can lie under the conductivity mass where a band isn't parabolic.", "Coordinates of k are in the reciprocal axes of the conventional cell.", "The remaining notes are on the crystal's structure and ground state.", "The gap in r²SCAN is typically 20 to 30% too narrow, by our tests."], "values": {"electron_mass_mₑ": 1.3, "electron_masses_by_direction_mₑ": {"in the ab plane": 1.6, "along c": 0.95}, "electron_density_of_states_mass_mₑ": 1.1, "effective_density_of_conduction_states_at_300_K_per_cm3": 2.9e+19, "conduction_bottom_at": "Γ", "distance_to_the_next_conduction_band_eV": 0.12, "hole_mass_mₑ": 6.0, "hole_masses_by_direction_mₑ": {"in the ab plane": 5.5, "along c": 7.3}, "hole_density_of_states_mass_mₑ": 9.0, "effective_density_of_valence_states_at_300_K_per_cm3": 6.8e+20, "valence_top_at": "zone-boundary point k = (0, 1, 0.5)", "distance_to_the_next_valence_band_eV": 0.0}, "structure": {"cell": {"a": 12.593, "c": 9.005}, "sites": [["Ba", "18f", 0.0377, 0.4717, 0.3012], ["Al", "3a", 0, 0, 0], ["Al", "3b", 0, 0, 0.5], ["B", "18f", 0.051, 0.173, 0.2333], ["O", "18f", 0.0153, 0.2562, 0.1935], ["O", "18f", 0.0268, 0.8914, 0.1315], ["O", "18f", 0.044, 0.1422, 0.3821]], "relaxed_in": "r²SCAN", "starting_structure": "a guess, made by putting other elements into another crystal's structure, and relaxing or resizing it with learned potentials"}, "ground_state": {"method": "r²SCAN", "program": "dft", "energy_above_hull_meV_per_atom": 2, "magnetic_order": "none"}, "notes_on_the_results": {"notes": ["Two bands meet at the valence top."]}, "run_times": {"this_property": ["r²SCAN single point with band energies, 5 runs (32 atoms, 3×3×3 k-mesh): from 9 s (bands at 30 k-points) to 49 s (bands at 320 k-points) on 16 vCPUs (AMD EPYC), summing to 2.4 min.", "r²SCAN single point with band energies (32 atoms, 3×3×3 k-mesh, bands at 1 k-point): 11 s on 4 vCPUs (AMD EPYC).", "BoltzTraP2, band interpolation and Boltzmann transport (32 atoms, 9 bands, 260 irreducible k-points): 5 s on 4 vCPUs (Intel Xeon).", "Together these used 39 vCPU-minutes."]}}